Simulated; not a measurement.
{"property": "how strain changes a point defect's energies", "host": "wurtzite GaN", "formula": "GaN", "defect": "an interstitial Ir", "symbol": "Ir_i", "method": "Plane-wave PAW DFT, in a supercell of 300 sites with one k-point at Γ, Gaussian smearing of 0.01 eV and no symmetry, at 0 K and without vibrations, dispersion or spin–orbit coupling. Each charge starts from its own lowest site, structure and spin, which a search of many sites, rebonded shapes and random moves had found in r²SCAN and HSE06, without strain. HSE06 relaxed the atoms to 0.005 eV/Å without strain, and to 0.01 at each strain of the series. DD-r²SCAN and r²SCAN each moved the atoms again, without strain. Each method has its own lattice and elastic constants, and its cutoff's middle is 510 eV in HSE06, 570 eV in DD-r²SCAN and 570 eV in r²SCAN. DD-r²SCAN is a dielectric-dependent global hybrid on r²SCAN, whose 18.4% of exact exchange is the inverse of r²SCAN's optical permittivity. G₀W₀ gives only the slope of the host's gap, on r²SCAN's orbitals and lattice and among 6×6×2 k-points, and warned that its gap or screening isn't converged. Each relaxed cell was searched for lower electronic states, with an open shell's net spin held. A strained one starts from the unstrained structure and magnetic order, so another form may come lower under strain. Dipoles come from the stress less the perfect supercell's, averaged over the defect's own symmetry. Charged formation energies have Kumagai and Oba's correction, with r²SCAN's static permittivity and its slope in the strain. Their dipoles take the band edge's own slope, in place of the program's estimated offset.", "known_error": "Against measurements, and as a share of their mean size, HSE06 missed the volumes of 12 dopants in Si, Ge, GaAs and diamond by 20% on average, the pressure shifts of 16 levels in Si, Ge, GaAs and InP by 19%, and the traceless dipoles of 6 defects in Si and diamond by 26%, with every clear sign right. Most of those levels' shifts are largely the band's own. No other host was checked, and so no oxide or nitride.", "definitions": "Strain and stress are positive in tension. The conventional cell's a lies along x and its b in the plane of x and y, and tensors are listed as xx, yy, zz, yz, xz and xy. The elastic dipole is minus the formation energy's slope in the strain, with the atoms' chemical potentials fixed. The relaxation volume is that energy's slope in the pressure, where 1 Å³ is 6.24 meV/GPa. It's the crystal's change of volume at a fixed number of sites. An atom's listed neighbours are only its nearest, and may leave out bonds that are over about a tenth longer. A charged defect's values depend on where its electrons go, and have the Fermi level tied to the valence band's top unless they name the conduction band. Where a strain splits either edge, dipoles and slopes take its mean, while the series takes the highest valence state and the lowest conduction one. Under biaxial strain the crystal is a film on the named plane with a free face, and under uniaxial stress a bar along the named direction with free sides, both by linear elasticity. Slopes are for the printed orientation under each equivalent plane or direction. The series takes at each sign the one that lowers the energy most, as if the defect could turn. Each charge is oriented and turned by itself, so the difference of two charges' printed slopes needn't be a level's. The values hold only for the printed form and its copies under the host's symmetry. Any form on an unlike site or along an unlike bond (basal instead of along c, or the reverse) wasn't strained, though it can lie close in energy and have slopes of the other sign.", "notes": ["By the search it can also take the charge -1, at which it wasn't strained."], "host_crystal": {"space_group": "P6_3mc", "a_b_c_Å": {"HSE06": [3.185, 3.185, 5.178], "DD-r²SCAN": [3.171, 3.171, 5.157], "r²SCAN": [3.184, 3.184, 5.184]}, "volume_per_atom_Å3": {"HSE06": 11.37, "DD-r²SCAN": 11.23, "r²SCAN": 11.38}, "bulk_modulus_GPa": {"HSE06": 199, "DD-r²SCAN": 209, "r²SCAN": 196}, "elastic_constants_in_HSE06_GPa": {"C11": 368, "C12": 134, "C13": 96, "C33": 402, "C44": 101, "C66": 117}, "band_gap_eV": {"HSE06": 3.22, "DD-r²SCAN": 3.81, "r²SCAN": 2.37}, "gap_under_pressure_meV_per_GPa": {"HSE06": 38.6, "DD-r²SCAN": 37.6, "r²SCAN": 35.7, "G₀W₀": 46.2}, "dipole_to_add_per_unit_charge_for_the_conduction_band_in_HSE06_eV": [5.9, 5.9, 11.2, 0.0, 0.0, 0.0]}, "states": [{"charge": 3, "net_spin_μB": 0, "structure_in_HSE06": {"point_group_within_0.1_Å": "3m", "in_words": "One Ir lies between the sites, with 6 N at 2.15 to 2.21 Å, 3 Ga at 2.33 Å and 3 Ga at 2.77 Å. The host's other largest moves are Ga by 0.36 Å, Ga by 0.36 Å and Ga by 0.36 Å.", "nearest_atoms_Å": ["Ir 0.00 0.00 0.00", "N 1.54 -0.89 1.21", "N 0.00 1.78 1.21", "N -1.54 -0.89 1.21", "N 1.55 0.90 -1.28", "N 0.00 -1.79 -1.28", "N -1.55 0.90 -1.28", "Ga 1.88 -1.08 -0.85", "Ga 0.00 2.17 -0.85", "Ga -1.88 -1.09 -0.85", "Ga 1.68 0.97 1.98", "Ga 0.00 -1.94 1.98", "Ga -1.68 0.97 1.98"]}, "Bader_charges_and_volumes_in_HSE06": "Ir +0.76 e and 12.6 Å³; the perfect host's Ga +1.69 e and 9.1 Å³; the perfect host's N -1.69 e and 13.7 Å³", "elastic_dipole_eV": {"HSE06": [25.5, 25.5, 9.1, 0.0, 0.0, 0.0], "DD-r²SCAN": [26.7, 26.7, 9.8, 0.0, 0.0, 0.0], "r²SCAN": [27.1, 27.1, 10.7, 0.0, 0.0, 0.0]}, "relaxation_volume_Å3": {"HSE06": 16.1, "DD-r²SCAN": 16.1, "r²SCAN": 17.7}, "relaxation_volume_with_the_Fermi_level_at_the_conduction_band_Å3": {"HSE06": 34.7, "DD-r²SCAN": 34.2, "r²SCAN": 34.8}, "slopes_of_the_formation_energy": {"meV_per_%_of_biaxial_strain": {"(0 0 1)": {"HSE06": -466, "DD-r²SCAN": -487, "r²SCAN": -492}}, "meV_per_%_of_strain_under_uniaxial_stress": {"[1 0 0], [1 1 0], [0 1 0]": {"HSE06": -158, "DD-r²SCAN": -164, "r²SCAN": -166}}}}, {"charge": 1, "net_spin_μB": 0, "structure_in_HSE06": {"point_group_within_0.1_Å": "m", "in_words": "One Ir lies between the sites, with 1 N at 1.79 Å, 2 N at 2.21 Å, 2 Ga at 2.28 to 2.29 Å and 1 Ga at 2.57 Å. One N has 1 Ir at 1.79 Å and 2 Ga at 1.87 to 1.95 Å, and lies 0.60 Å from a site of N, which in the perfect crystal has 4 neighbours at a mean 1.95 Å. The host's other largest moves are Ga by 0.49 Å, Ga by 0.49 Å and Ga by 0.36 Å.", "nearest_atoms_Å": ["N 0.00 -0.89 -0.11", "Ir 0.00 0.89 0.11", "Ga 0.00 -2.44 0.93", "Ga 0.00 -0.53 -2.02", "N 1.58 2.43 0.25", "N -1.58 2.44 0.25", "Ga -2.00 0.58 1.17", "Ga 2.00 0.58 1.17"]}, "Bader_charges_and_volumes_in_HSE06": "Ir +0.02 e and 17.0 Å³; N -1.23 e and 12.2 Å³", "elastic_dipole_eV": {"HSE06": [25.8, 26.0, 30.4, 2.8, 0.0, 0.0], "DD-r²SCAN": [26.9, 27.3, 31.5, 2.9, 0.0, 0.0], "r²SCAN": [26.2, 26.5, 30.9, 2.8, 0.0, 0.0]}, "relaxation_volume_Å3": {"HSE06": 22.1, "DD-r²SCAN": 21.9, "r²SCAN": 22.7}, "relaxation_volume_with_the_Fermi_level_at_the_conduction_band_Å3": {"HSE06": 28.3, "DD-r²SCAN": 27.9, "r²SCAN": 28.4}, "slopes_of_the_formation_energy": {"meV_per_%_of_biaxial_strain": {"(0 0 1)": {"HSE06": -372, "DD-r²SCAN": -389, "r²SCAN": -381}}, "meV_per_%_of_strain_under_uniaxial_stress": {"[1 0 0]": {"HSE06": -125, "DD-r²SCAN": -128, "r²SCAN": -127}, "[1 1 0], [0 1 0]": {"HSE06": -127, "DD-r²SCAN": -132, "r²SCAN": -130}}}}, {"charge": 0, "net_spin_μB": 1, "structure_in_HSE06": {"point_group_within_0.04_Å": "1", "in_words": "One Ir lies between the sites, with 2 N at 1.96 to 2.03 Å, 1 Ga at 2.21 Å and 4 Ga at 2.38 to 2.62 Å. One Ga has 2 N at 1.84 to 1.88 Å and 1 Ir at 2.21 Å, and lies 0.62 Å from a site of Ga, which in the perfect crystal has 4 neighbours at a mean 1.95 Å. The host's other largest moves are N by 0.51 Å and N by 0.40 Å. The largest moments, in μB, are 0.49 on Ir, 0.23 on N and 0.10 on N.", "nearest_atoms_Å": ["Ga -0.87 -0.44 0.53", "Ir 0.87 0.44 -0.53", "N -2.23 -1.23 -0.42", "N -0.52 -0.24 2.37", "N 1.58 -1.38 -0.61", "N -0.39 2.03 -0.55", "Ga 3.00 -0.17 0.32", "Ga 1.27 2.73 0.29", "Ga 1.23 -1.13 -2.52", "Ga -0.38 1.68 -2.47"]}, "Bader_charges_and_volumes_in_HSE06": "Ir -0.21 e and 17.4 Å³; Ga +1.37 e and 10.7 Å³", "elastic_dipole_eV": {"HSE06": [30.7, 26.5, 28.3, -0.6, -1.6, 4.1], "DD-r²SCAN": [31.7, 27.6, 29.4, -0.5, -1.6, 3.9], "r²SCAN": [31.2, 26.2, 28.3, -0.8, -1.5, 4.4]}, "relaxation_volume_Å3": {"HSE06": 22.9, "DD-r²SCAN": 22.7, "r²SCAN": 23.3}, "slopes_of_the_formation_energy": {"meV_per_%_of_biaxial_strain": {"(0 0 1)": {"HSE06": -435, "DD-r²SCAN": -450, "r²SCAN": -441}}, "meV_per_%_of_strain_under_uniaxial_stress": {"[1 0 0]": {"HSE06": -176, "DD-r²SCAN": -179, "r²SCAN": -183}, "[1 1 0]": {"HSE06": -180, "DD-r²SCAN": -183, "r²SCAN": -183}, "[0 1 0]": {"HSE06": -87, "DD-r²SCAN": -93, "r²SCAN": -81}}}}], "levels": [{"transition": "(+3/+1)", "above_the_valence_band_eV": {"HSE06": 1.18, "DD-r²SCAN": 1.39, "r²SCAN": 0.54}, "growth_of_its_distance_from_the_valence_band_meV_per_GPa": {"HSE06": 19, "DD-r²SCAN": 18, "r²SCAN": 16}, "growth_of_its_distance_from_the_conduction_band_meV_per_GPa": {"HSE06": 20, "DD-r²SCAN": 20, "r²SCAN": 20}}, {"transition": "(+1/0)", "above_the_valence_band_eV": {"HSE06": 2.27, "DD-r²SCAN": 2.45, "r²SCAN": 1.68}, "growth_of_its_distance_from_the_valence_band_meV_per_GPa": {"HSE06": 5, "DD-r²SCAN": 5, "r²SCAN": 4}, "growth_of_its_distance_from_the_conduction_band_meV_per_GPa": {"HSE06": 33, "DD-r²SCAN": 33, "r²SCAN": 32}}], "agreement_of_the_methods": "Each of the defect's volumes and slopes has 3 methods. Of the 18 that aren't close to zero, they agree on every sign, and their range is a median 4% of the largest size. They agree on the order of the charges' volumes.", "series_in_HSE06": {"hydrostatic_pressure": {"volume_change_%": [-1.5, 0.0, 1.5], "pressure_GPa": [3.09, 0.0, -2.88], "band_gap_eV": [3.341, 3.225, 3.11], "charge_+3": {"change_in_formation_energy_meV": [304, 0, -293], "the_same_at_the_conduction_band_meV": [652, 0, -638], "mean_distance_from_Ir_to_its_6_nearest_N_Å": [2.169, 2.178, 2.187]}, "charge_+1": {"change_in_formation_energy_meV": [418, 0, -403], "the_same_at_the_conduction_band_meV": [534, 0, -518], "mean_distance_from_Ir_to_its_1_nearest_N_Å": [1.786, 1.788, 1.79]}, "charge_0": {"change_in_formation_energy_meV": [435, 0, -420], "mean_distance_from_Ir_to_its_2_nearest_N_Å": [1.989, 1.993, 1.997]}, "(+3/+1)_above_the_valence_band_eV": [1.235, 1.178, 1.123], "(+1/0)_above_the_valence_band_eV": [2.289, 2.272, 2.255]}, "biaxial_strain_on_(0 0 1)": {"strain_%": [-2.0, -1.0, 0.0, 1.0, 2.0], "stress_GPa": [-9.77, -4.71, 0.0, 4.37, 8.4], "volume_change_per_unit_strain": 1.52, "band_gap_eV": [3.321, 3.282, 3.225, 3.094, 2.944], "rise_of_the_valence_top_beyond_its_mean_slope_meV": [15, 4, 0, 62, 137], "charge_+3": {"change_in_formation_energy_meV": [985, 480, 0, -280, -520], "the_same_at_the_conduction_band_meV": [1273, 651, 0, -673, -1363], "mean_distance_from_Ir_to_its_6_nearest_N_Å": [2.16, 2.169, 2.178, 2.187, 2.196]}, "charge_+1": {"change_in_formation_energy_meV": [765, 378, 0, -308, -596], "the_same_at_the_conduction_band_meV": [861, 435, 0, -438, -877], "mean_distance_from_Ir_to_its_1_nearest_N_Å": [1.78, 1.784, 1.788, 1.792, 1.796]}, "charge_0": {"change_in_formation_energy_meV": [878, 439, 0, -431, -851], "mean_distance_from_Ir_to_its_2_nearest_N_Å": [2.001, 1.991, 1.993, 1.997, 2.006]}, "(+3/+1)_above_the_valence_band_eV": [1.069, 1.127, 1.178, 1.165, 1.14], "(+1/0)_above_the_valence_band_eV": [2.385, 2.333, 2.272, 2.148, 2.018]}, "uniaxial_stress_along_[1 0 0]_unless_another_is_named": {"strain_%": [-1.0, 0.0, 1.0], "stress_GPa": [-3.15, 0.0, 3.02], "volume_change_per_unit_strain": 0.52, "band_gap_eV": [3.206, 3.225, 3.166], "rise_of_the_valence_top_beyond_its_mean_slope_meV": [39, 0, 36], "charge_+3": {"change_in_formation_energy_meV": [275, 0, -53], "the_same_at_the_conduction_band_meV": [218, 0, -230], "mean_distance_from_Ir_to_its_6_nearest_N_Å": [2.175, 2.178, 2.181]}, "charge_+1": {"direction": ["[1 0 0]", null, "[1 1 0]"], "change_in_formation_energy_meV": [162, 0, -94], "the_same_at_the_conduction_band_meV": [143, 0, -153], "mean_distance_from_Ir_to_its_1_nearest_N_Å": [1.79, 1.788, 1.791]}, "charge_0": {"direction": ["[0 1 0]", null, "[1 1 0]"], "change_in_formation_energy_meV": [86, 0, -186], "mean_distance_from_Ir_to_its_2_nearest_N_Å": [1.981, 1.993, 1.992]}, "(+3/+1)_above_the_valence_band_eV": [1.122, 1.178, 1.158], "(+1/0)_above_the_valence_band_eV": [2.196, 2.272, 2.179]}}, "run_times": ["HSE06 relaxation and search for lower states of the perfect supercell, in the DFT code (300 atoms): 44 s on one H100.", "HSE06 relaxation and search for lower states, in the DFT code, 3 runs (301 atoms): 50 to 95 s each on one H200.", "HSE06 relaxations and searches for lower states under strain of the perfect supercell, in the DFT code, 5 runs (300 atoms): 83 to 145 s each on one H200.", "HSE06 relaxations and searches for lower states under strain, in the DFT code, 3 runs (301 atoms): 7,850 to 25,100 s each on 32 vCPUs (AMD EPYC, AMD EPYC 9755, Intel Xeon).", "DD-r²SCAN relaxation and search for lower states of the perfect supercell, in the DFT code (300 atoms): 58 s on one H200.", "DD-r²SCAN relaxation and search for lower states, in the DFT code, 3 runs (301 atoms): 75 to 119 s each on one H100.", "r²SCAN relaxation and search for lower states of the perfect supercell, in the DFT code (300 atoms): 103 s on 32 vCPUs (AMD EPYC).", "r²SCAN relaxation and search for lower states, in the DFT code, 3 runs (301 atoms): 115 to 281 s each on 32 vCPUs (AMD EPYC)."]}